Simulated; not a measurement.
{"formula": "MoSAt", "space_group": "F-43m", "property": "Bader charges", "method": {"name": "r²SCAN+rVV10, with Bader's analysis of the density", "program": "our DFT code", "known_error": "In our tests on over 100 crystals, our DFT code's and VASP's mean charges of an element differed by 0.01 e in the median, and by about 0.3 e at most, in perchlorates, where our DFT code's match a calculation with all the electrons."}, "notes": ["A Bader charge is not an oxidation state: in a salt it's usually smaller, and in an alloy it also counts how the atoms share the space.", "Our own script averages the atoms' charges, and gives any maximum of the density on a bond between two like atoms of a non-metal or metalloid to those atoms.", "The values leave out spin–orbit coupling.", "The remaining notes are on the crystal's structure and ground state.", "Nearly all the compounds of At from which the hull is built are copies of like elements' compounds, so a missing competing phase is likelier than usual.", "Spin–orbit coupling, left out unless a result names it, is strong in At. In our r²SCAN tests it raised four astatides' formation energies by 0.2 eV per At atom, lowered KAtF₄'s by as much, and narrowed the astatides' gaps by up to 0.9 eV.", "The ground state's two gaps alone don't show whether spin–orbit coupling has inverted the bands.", "With spin–orbit coupling a gap in r²SCAN+rVV10 is usually too narrow, unless the bands are inverted, so it needn't be nearer the real one than the gap without."], "caution": "The crystal's structure or ground state is in some doubt; see the notes after the results.", "values": {"mean_charges_e": {"Mo": 1.04, "S": -0.75, "At": -0.29}, "mean_basin_volumes_Å3": {"Mo": 14.3, "S": 24.7, "At": 35.4}}, "structure": {"cell": {"a": 10.597}, "sites": [["Mo", "16e", 0.0923, 0.0923, 0.0923], ["S", "16e", 0.8747, 0.8747, 0.8747], ["At", "16e", 0.3753, 0.3753, 0.3753]], "relaxed_in": "r²SCAN+rVV10", "starting_structure": "a guess, made by putting other elements into another crystal's structure, with its cell estimated from like compounds, by learned potentials and a fit to DFT's volumes"}, "ground_state": {"method": "r²SCAN+rVV10", "program": "our DFT code", "energy_above_hull_meV_per_atom": 0, "magnetic_order": "none"}, "notes_on_the_results": {"notes": ["The remaining notes are on the crystal's structure and ground state.", "At its size, the gap in r²SCAN+rVV10 is typically 20 to 40% too narrow, by our tests, and can be under half the real one."]}, "run_times": {"this_property": ["Our DFT code, r²SCAN+rVV10 single point with Bader charges (12 atoms, 5×5×5 k-mesh): 74 s on 4 vCPUs (Intel Xeon)."]}}